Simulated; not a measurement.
{"formula": "Fr2Li2GeO4", "space_group": "P-1", "property": "band gap", "method": {"name": "HSE06, without phonons or spin–orbit coupling, but for the values that name the coupling", "program": "dft", "known_error": "In our tests on crystals other than halides to which it gave 4 to 6 eV, HSE06 missed 14 measured band gaps by 0.4 eV on average, nearly always too narrow, and 28 edges of absorption by as much, either way."}, "notes": ["The change that spin–orbit coupling makes to the gap is from HSE06 made self-consistent with it.", "Coordinates of k are in the reciprocal axes of the conventional cell.", "The remaining notes are on the crystal's structure and ground state.", "Nearly all the compounds of Fr from which the hull is built are copies of like elements' compounds, so a missing competing phase is likelier than usual."], "structure": {"cell": {"a": 5.723, "b": 5.891, "c": 9.747, "alpha": 83.96, "beta": 76.65, "gamma": 87.17}, "sites": [["Fr", "2i", 0.0159, 0.15, 0.2938], ["Fr", "2i", 0.2815, 0.734, 0.0159], ["Li", "2i", 0.1954, 0.5855, 0.4233], ["Li", "2i", 0.4348, 0.1842, 0.4406], ["Ge", "2i", 0.3637, 0.3182, 0.6985], ["O", "2i", 0.1446, 0.3599, 0.5924], ["O", "2i", 0.2408, 0.1994, 0.87], ["O", "2i", 0.4086, 0.8591, 0.4021], ["O", "2i", 0.4798, 0.4318, 0.2971]], "relaxed_in": "r²SCAN", "starting_structure": "a guess, made by putting other elements into another crystal's structure, with its cell estimated from like compounds, by learned potentials and a fit to DFT's volumes"}, "values": {"band_gap_eV": 4.59, "gap_type": "indirect", "valence_top_at": "zone-boundary point k = (0, 0.5, 0.5)", "conduction_bottom_at": "Γ", "least_direct_gap_eV": 4.69, "least_direct_gap_at": "Γ", "band_gap_with_spin_orbit_eV": 4.56, "least_direct_gap_with_spin_orbit_eV": 4.64}, "ground_state": {"method": "r²SCAN", "program": "dft", "energy_above_hull_meV_per_atom": 0, "band_gap_eV": 3.73, "band_gap_with_spin_orbit_eV": 3.72, "magnetic_order": "none"}, "run_times": {"this_property": ["HSE06 single point with band energies (18 atoms, 24 k-points, bands at 4 k-points): 20 s on 32 vCPUs (Intel Xeon).", "HSE06 single point with band energies (18 atoms, 12 k-points, bands at 1 k-point): 12 s on 16 vCPUs (Intel Xeon).", "HSE06+SOC single point with band energies (18 atoms, 12 k-points, bands at 1 k-point): 11 min on 32 vCPUs (Intel Xeon).", "Together these used 6.2 vCPU-hours."]}}